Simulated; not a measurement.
{"property": "local vibrational modes of a defect", "host": "rutile GeO₂", "formula": "GeO2", "defect": "N on a site of O paired with a vacancy of O", "symbol": "N_O–v_O", "charge": "-1", "space_group_of_the_host": "P4_2/mnm", "series": ["Local modes of N on a site of O paired with another defect, in rutile GeO₂", "Local modes of N_O–v_O in rutile GeO₂, by charge", "Local modes of N_O–v_O(-1) across hosts"], "method": "Every value is calculated by DFT, and not measured, in the plane-wave PAW program VASP 6.6.1, and is in the meta-GGA r²SCAN unless it's under another method's name. The cell has 84 sites, on the lattice of r²SCAN in our DFT code, with one mean-value k-point, a cutoff of 500 eV and the PAW files Ge_d, N_GW_new and O_GW_new. Its charge has a uniform background, and its forces no correction for that. Each run began with a rough one in PBEsol, from neutral atoms, whose mismatch in charge can set off a BRMIX warning there. The form and spin that it starts from were the lowest at this charge in HSE06, in a search of many sites, shapes and spins in our DFT code, on an earlier build, in which this charge is stable for some Fermi levels. That leaves out states whose carrier spreads into the host's bands. Such a search misses a lower form in about 4% of cases. r²SCAN relaxed that start, and moved the light atom (N#1) by ±0.02 Å along three axes. The other force constants began as the perfect supercell's in r²SCAN, with guessed springs for new bonds. Those that a local mode needs were then calculated, by further moves along it, until at least 95% of it lay along calculated moves. That analysis is by our own code. To compare methods, the screened hybrid HSE06 and the GGAs PBEsol and RPBE were each set to relax the defect in that cell, and to move it there along the highest of those modes, up to three (only the highest of a degenerate set), allowing for a small change in their shape. All keep that one lattice. Each method's own would change its values. There is no dispersion term, spin–orbit coupling, temperature or zero-point expansion of the lattice.", "lab_check": "For modes of heavier atoms, r²SCAN passed a check against 45 measured lines in semiconductors, with none in an oxide. It found no mode for one. Its harmonic values of the rest were 2.0% off on average and 9% at worst, and its changes between defects in one host were 8% off, with the right sign in 269 of the 270 that were over 3%. HSE06 was about 2% off, and PBEsol and RPBE 3 to 4% too low. Over both H and heavier atoms, 45 isotope shifts were 4.6% off. Most of the measured lines were read in abstracts, reviews and tables, and no mode in a gap of the host's bands was among them.", "known_error": "In 95 defects in oxides, nitrides and other crystals with wide gaps, a cell of about twice this size changed local modes by 0.5% on average and 2.6% at most, but for one that relaxed otherwise. A 2×2×2 k-mesh changed those of about 120 defects by 0.2% on average and 3% at most. Harder PAW files at 950 eV changed 115 defects' modes by 0.5% on average and 7% at most. Moving every atom changed three defects' by at most 0.2%. A mode near a band's edge can count as local in one cell and not in another, and one can be missed if it's weakly localised, above all in a gap, or if it lies mostly on a displaced neighbour. Under 1,000 cm⁻¹ HSE06's values, which come from its forces, are now and then rough. ", "definitions": "A local mode here lies outside the perfect crystal's phonon bands (over 1% above their top, or in a gap and 2.5% clear of them), and has at least 30% of its kinetic energy on the light atoms and their neighbours. The defect's other atoms may have modes of their own, which are given apart, and only where they were calculated and lie over 2% above the bands. The point group is that of the atoms within about 3 Å of the defect, to 0.05 Å. Modes that it makes degenerate are given as one, at their mean, since the cell's shape and its k-points can split them, and can lower the point group too. Wavenumbers are harmonic unless they're called anharmonic, and are for each element's commonest isotope. Whether a mode shows in infrared absorption or Raman scattering isn't calculated. A light atom's force constants and own wavenumbers are with every other atom held, along its three principal axes, and aren't lines of a spectrum. Its quartiles are those of the wavenumbers among which its kinetic energy along that axis is shared once all atoms move. Inside the host's bands these are rough, since they rest mostly on the perfect crystal's force constants, and are no sharp lines. A small v is a vacancy.", "notes": ["The perfect host's force constants were calculated with the PAW file Ge_d_GW in place of Ge_d."], "structure_in_r²SCAN": {"shape": "One N lies on a 3-fold site of O, with 3 Ge at 1.80 to 1.85 Å. A 3-fold site of O is empty, 2.57 Å from the N.", "point_group": "C1", "atoms_Å": {"N#1": "0.000 0.000 0.000", "Ge#2": "0.621 -0.997 -1.369", "Ge#3": "0.764 -0.863 1.431", "Ge#4": "-1.366 1.245 0.045", "O#5": "1.670 -1.788 0.005"}, "largest_force_left_eV/Å": 0.006}, "electrons_in_r²SCAN": {"net_spin_μB": 0, "least_gap_within_one_spin_at_the_k_point_eV": 2.42, "energies_of_other_net_spins_above_it_unrelaxed_eV": {"2 μB": 2.12}}, "top_of_the_host's_phonon_bands_in_r²SCAN": "864 cm⁻¹, from the force constants of a perfect cell of 144 sites. Those lack the long-range field of the longest longitudinal optical waves, which may lie higher, or in a gap. Without that field a gap among the optical bands can also close, and a mode in it then isn't listed.", "local_modes": [{"r²SCAN_wavenumber_cm⁻¹": 970, "degeneracy": 1, "lies": "12% above the host's phonon bands", "shares_of_its_kinetic_energy": {"N#1": 0.82, "O#5": 0.1}, "moves_for_a_longest_of_1": {"N#1": "0.67 -0.74 -0.03", "Ge#2": "-0.02 0.03 0.04", "Ge#4": "-0.04 0.04 0.00", "O#5": "-0.23 0.23 0.00"}, "changes_of_bonds_with_those_moves": {"N#1–Ge#2": -0.72, "N#1–Ge#3": -0.64, "N#1–Ge#4": 1.05}, "direction_of_N#1's_move": "88° from the c axis", "isotopes_in_r²SCAN": [{"change": "¹⁵N in place of ¹⁴N at N#1", "wavenumber_cm⁻¹": 944, "shift_cm⁻¹": -26.5}, {"change": "¹⁸O in place of ¹⁶O at O#5", "wavenumber_cm⁻¹": 966, "shift_cm⁻¹": -4.7}], "by_method_cm⁻¹": {"r²SCAN": 970, "HSE06": 977, "PBEsol": 948, "RPBE": 960}, "methods'_range_as_%_of_their_mean": 3.0}], "light_atoms_in_r²SCAN": [{"atom": "N#1", "neighbours_Å": {"Ge#2": 1.804, "Ge#3": 1.838, "Ge#4": 1.849}, "principal_axes": [{"axis": "-0.67 0.74 0.03", "force_constant_eV/Å²": 43.0, "own_wavenumber_cm⁻¹": 914, "quartiles_cm⁻¹": [970, 970, 970]}, {"axis": "-0.11 -0.05 -0.99", "force_constant_eV/Å²": 31.3, "own_wavenumber_cm⁻¹": 780, "quartiles_cm⁻¹": [790, 820, 860]}, {"axis": "0.74 0.67 -0.11", "force_constant_eV/Å²": 6.55, "own_wavenumber_cm⁻¹": 357, "quartiles_cm⁻¹": [300, 320, 400]}]}], "bonds_by_method_Å": {"mean from N#1 to Ge#2, Ge#3 and Ge#4": {"r²SCAN": 1.83, "HSE06": 1.827, "PBEsol": 1.83, "RPBE": 1.83}}, "host_crystal": {"primitive_cell_Å": ["0.0000 0.0000 2.8701", "4.4116 0.0000 0.0000", "0.0000 4.4116 0.0000"], "supercell_matrices": {"84 sites": [[3, -1, 0], [0, -2, -1], [-1, 1, -2]]}}, "run_times": ["r²SCAN relaxation, force constants and local modes, in VASP, in the small cell (83 atoms): 954 s on 16 vCPUs (AMD EPYC).", "HSE06 relaxation and displacements, in VASP, in the small cell (83 atoms): 1,801 s on 32 vCPUs (AMD EPYC).", "PBEsol relaxation and displacements, in VASP, in the small cell (83 atoms): 266 s on 16 vCPUs (AMD EPYC).", "RPBE relaxation and displacements, in VASP, in the small cell (83 atoms): 347 s on 16 vCPUs (Intel Xeon).", "r²SCAN single point at another spin, in VASP, in the small cell (83 atoms): 238 s on 16 vCPUs (AMD EPYC)."]}